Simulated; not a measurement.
{"property": "nucleation of a metal on a surface: a small cluster, flat against heaped", "metal": "Au", "atoms": 4, "substrate": "Rh(111)", "series": ["Au clusters on Rh(111), by the number of atoms", "Clusters of 4 atoms on Rh(111), by the metal", "Clusters of 4 Au atoms, by the substrate"], "slab": "The slab was cut from the bulk crystal, and its lowest 32 atoms are held. Its cell has 64 atoms.", "method": "Plane-wave PAW DFT, with a dipole correction, a 3×3 k-mesh and 0.15 eV of Gaussian smearing, from which the energies are extrapolated to none. PBEsol (cutoff 420 eV) chose the structures. r²SCAN+rVV10 (450 eV) and RPBE (420 eV) relaxed those again wherever they give a value, with no wider search. Each of these has its own lattice constant. In the DFT code each final energy had a search for lower electronic states with collinear spins, which doesn't try every magnetic order. There is no spin–orbit, zero-point or thermal term, and no vibrations were calculated. The free atom is in each method's lowest state, which needn't be the real atom's.", "search": "The learned potentials PET-MAD-S v1.6.0 and PET-OMat-S v1.0.0 (with D3) relaxed 200 random, grown and altered starts, and any that split or came within 4.3 Å of its periodic image was dropped. PBEsol at 420 eV on a 2×2 k-mesh shifted off Γ began to relax 19 of their low structures, and went on with 8, of which 4 had the full settings. A potential also chose some of the relaxations' steps, but every structure here ends on DFT's own forces (at most 0.06 eV/Å, or 0.08 in the other relaxed methods).", "definitions": "A cluster is heaped if an atom sits on top of others, or stands over 1.2 Å above one and clearly further from the slab, so an upright one counts. Any other is called flat, and can be tilted, puckered or even three-dimensional. Either may be a saddle. One under which a bond of the slab has parted counts apart, as reacted. Reactions, alloying and defects weren't searched for. But for their difference, the energies are of the lower of flat and heaped, and a positive binding is a gain.", "known_errors": "This method missed our own marks against measurements. In r²SCAN+rVV10, dimers' binding on metals had a median error of 47% (0.09 eV; always guessing the measured median gives 34%), too strong in 6 of 14, with the right sign in 10 of 11 changes over 0.1 eV. Lone atoms' binding, nearly all on metals, had a median error of 26% (0.53 eV; always guessing the measured median gives 15%), too strong in 21 of 26, with the right sign in 48 of 62 changes over 0.1 eV. Whether the flat cluster of six is the lower gave the observed wetting in 50 of 59 pairs, and wrongly said 'wets' in 9 and 'does not wet' in 0, while guessing that metals alone are wetted gets 50. No nitride, silica or passivated face was among these. A search of twice the effort from another seed, on 25 random pairs of this sort, ended over 0.1 eV lower for 8 of 129 structures and as much higher for 1 (by at most 1.2 eV, or 11% of that one's binding against free atoms). It found 6 forms that the first hadn't, and missed 3. With a denser mesh (and a metal one layer thicker) or a wider sheet, the binding per atom of 12 clusters of four against free atoms moved by at most 0.09 eV (2%). Heaped less flat moved by at most 0.11 eV (10% of its mean size), but for one case whose new search missed the lowest heap, by 2.0 eV.", "doubts": ["Some of these results are doubtful; see the notes after them."], "energies_eV": {"heaped less flat, for the whole cluster (positive if flat is lower)": {"PBEsol": 0.59, "r²SCAN+rVV10": 0.67, "RPBE": 0.31}, "binding per atom, against lone adatoms": {"PBEsol": 0.23, "r²SCAN+rVV10": 0.21, "RPBE": 0.07}, "binding of the last atom, against a lone adatom": {"PBEsol": 0.36, "r²SCAN+rVV10": 0.3, "RPBE": 0.02}, "energy per atom over the bulk metal": {"PBEsol": 0.12, "r²SCAN+rVV10": 0.14, "RPBE": -0.06}, "binding per atom, against free atoms": {"PBEsol": 3.61, "r²SCAN+rVV10": 3.67, "RPBE": 2.52}, "binding against two clusters, of 2 and 2 atoms": {"PBEsol": 0.52, "r²SCAN+rVV10": 0.46, "RPBE": 0.15}}, "agreement_on_the_sign": {"heaped less flat, for the whole cluster (positive if flat is lower)": "all 3 methods agree", "binding per atom, against lone adatoms": "all 3 methods agree"}, "structures_in_PBEsol": {"surface_cell_ang": [[10.69, 0.0], [5.35, 9.26]], "flat": {"shape": "planar", "raised_atoms": 0, "distances_between_neighbours_ang": [2.77, 2.77, 2.78, 2.78, 2.84], "each_atom's_nearest_in_the_slab_ang": ["Rh 2.66, Rh 2.71, Rh 2.71", "Rh 2.68, Rh 2.73, Rh 2.77", "Rh 2.68, Rh 2.73, Rh 2.77", "Rh 2.67, Rh 2.67, Rh 2.74"], "heights_over_the_clean_slab's_highest_atom_but_H_ang": [2.19, 2.23, 2.23, 2.2], "largest_move_of_a_slab_atom_but_H_ang": 0.06, "bader_charge_e": -0.45, "atoms'_Hirshfeld_moments_muB": [0.0, 0.0, 0.0, 0.0], "moment_of_the_cell_muB": 0.0, "work_function_eV": 4.93, "binding_within_the_cluster_lifted_off_and_frozen_eV": 6.74, "binding_of_that_frozen_cluster_to_the_slab_eV": 7.7, "distance_to_its_periodic_image_ang": 7.0, "atoms_from_its_middle_ang": ["Au 0.00 2.39 -0.02", "Au 1.42 0.00 0.02", "Au -1.42 0.00 0.02", "Au 0.00 -2.39 -0.01"], "nearest_slab_atoms_ang": ["Rh 0.00 3.91 -2.20", "Rh -1.36 -3.12 -2.19", "Rh 1.36 -3.12 -2.19", "Rh 2.72 -0.78 -2.19", "Rh -2.72 -0.78 -2.19", "Rh 1.38 1.58 -2.20", "Rh -1.38 1.58 -2.20", "Rh 0.00 -0.78 -2.23"]}, "heaped": {"shape": "three-dimensional", "raised_atoms": 1, "distances_between_neighbours_ang": [2.67, 2.67, 2.67, 2.9, 2.9, 2.9], "each_atom's_nearest_in_the_slab_ang": ["Rh 2.62, Rh 2.74, Rh 2.74", "Rh 2.62, Rh 2.74, Rh 2.74", "Rh 4.57", "Rh 2.61, Rh 2.74, Rh 2.74"], "heights_over_the_clean_slab's_highest_atom_but_H_ang": [2.19, 2.19, 4.27, 2.19], "largest_move_of_a_slab_atom_but_H_ang": 0.05, "bader_charge_e": -0.35, "atoms'_Hirshfeld_moments_muB": [0.0, 0.0, 0.0, 0.0], "moment_of_the_cell_muB": 0.0, "work_function_eV": 4.93, "binding_within_the_cluster_lifted_off_and_frozen_eV": 5.8, "binding_of_that_frozen_cluster_to_the_slab_eV": 8.04, "distance_to_its_periodic_image_ang": 7.8, "atoms_from_its_middle_ang": ["Au 0.00 1.67 -0.52", "Au 1.45 -0.84 -0.52", "Au 0.00 0.00 1.56", "Au -1.45 -0.84 -0.52"], "nearest_slab_atoms_ang": ["Rh -2.70 -1.56 -2.70", "Rh 0.00 3.12 -2.70", "Rh 2.70 -1.56 -2.70", "Rh 1.37 0.79 -2.72", "Rh -1.37 0.79 -2.72", "Rh 0.00 -1.59 -2.72"]}}, "lone_adatom": {"binding_against_the_free_atom_eV": {"PBEsol": 3.37, "r²SCAN+rVV10": 3.47, "RPBE": 2.45}, "in_PBEsol": {"each_atom's_nearest_in_the_slab_ang": ["Rh 2.64, Rh 2.64, Rh 2.64"], "heights_over_the_clean_slab's_highest_atom_but_H_ang": [2.13], "largest_move_of_a_slab_atom_but_H_ang": 0.04, "bader_charge_e": -0.15, "atoms'_Hirshfeld_moments_muB": [0.0], "moment_of_the_cell_muB": 0.0, "work_function_eV": 5.03}}, "free_atom's_unpaired_electrons": {"PBEsol": 1.0, "r²SCAN+rVV10": 1.0, "RPBE": 1.0}, "bulk_metal_cohesive_energy_eV": {"PBEsol": 3.73, "r²SCAN+rVV10": 3.82, "RPBE": 2.46}, "clean_slab_in_PBEsol": {"work_function_eV": 5.29}, "other_runs": "Those of the lone adatom, the clean slab and the other references are in this pair's record of two atoms, and each smaller cluster's in its own.", "notes_on_the_results": {"doubts": ["With 4 Au a learned potential gave a lower structure that came too near its periodic image, such as an endless chain, so a larger cell may hold a lower and longer shape.", "The clean slab is magnetic in r²SCAN+rVV10, which may be an artefact, and the energies there include whatever of that magnetism the metal quenches."]}, "run_times": ["search for a cluster's structures on the learned potential PET-MAD-S v1.6.0 (68 atoms): 269 s on 8 vCPUs (Intel Xeon).", "search for a cluster's structures on the learned potential PET-OMat-S v1.0.0 (68 atoms): 227 s on 8 vCPUs (AMD EPYC).", "PBEsol points of a first look at a cluster (first steps chosen on PET-MAD-S v1.6.0, corrected to them), in the DFT code, 10 runs (68 atoms): 60 to 152 s each on 8 vCPUs (AMD EPYC, AMD EPYC 9755, Intel Xeon).", "PBEsol points of a first look at a cluster (first steps chosen on PET-OMat-S v1.0.0, corrected to them), in the DFT code, 9 runs (68 atoms): 66 to 233 s each on 8 vCPUs (AMD EPYC, AMD EPYC 9755, Intel Xeon).", "PBEsol points that relax a cluster, with the search for lower states (first steps chosen on PET-OMat-S v1.0.0, corrected to them), in the DFT code, 3 runs (68 atoms): 278 to 341 s each on 16 vCPUs (AMD EPYC).", "PBEsol points that relax a cluster, with the search for lower states (first steps chosen on PET-MAD-S v1.6.0, corrected to them), in the DFT code (68 atoms): 341 s on 16 vCPUs (AMD EPYC).", "r²SCAN+rVV10 points that relax a cluster, with the search for lower states (first steps chosen on PET-OMat-S v1.0.0, corrected to them), in the DFT code (68 atoms): 1,234 s on 16 vCPUs (Intel Xeon).", "RPBE points that relax a cluster, with the search for lower states (first steps chosen on PET-OMat-S v1.0.0, corrected to them), in the DFT code (68 atoms): 345 s on 16 vCPUs (AMD EPYC).", "PBEsol single points of a cluster lifted off its slab, with the search for lower states, in the DFT code, 2 runs (4 atoms): 14 to 54 s each on 8 vCPUs (AMD EPYC, Intel Xeon).", "r²SCAN+rVV10 points that relax a cluster, with the search for lower states (first steps chosen on PET-MAD-S v1.6.0, corrected to them), in the DFT code (68 atoms): 668 s on 16 vCPUs (AMD EPYC).", "RPBE points that relax a cluster, with the search for lower states (first steps chosen on PET-MAD-S v1.6.0, corrected to them), in the DFT code (68 atoms): 620 s on 16 vCPUs (Intel Xeon)."]}